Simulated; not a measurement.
{"formula": "NaSb2", "space_group": "C2/m", "property": "effective masses", "method": {"name": "r²SCAN+rVV10 without spin–orbit coupling or phonons, as the bare bands' conductivity masses, averaged over each edge's carriers at 300 K", "program": "The DFT code and BoltzTraP2 26.3.1"}, "notes": ["A carrier's mass is the harmonic mean over directions.", "The distance to the next band is the least at one k-point, among the states within 0.1 eV of the edge.", "Spin–orbit coupling on its heavy atoms can change the masses markedly.", "Coordinates of k are in the reciprocal axes of the conventional cell."], "caution": "Some of these results are doubtful; see the notes after them.", "values": {"electron_mass_mₑ": 0.16, "electron_masses_by_direction_mₑ": {"along b": 0.08, "normal to the bc plane": 0.17, "along c": 1.1}, "electron_density_of_states_mass_mₑ": 0.3, "effective_density_of_conduction_states_at_300_K_per_cm3": 4.1e+18, "conduction_bottom_at": "zone-boundary point k = (1, 0, 0)", "distance_to_the_next_conduction_band_eV": 0.94, "hole_mass_mₑ": 0.24, "hole_masses_by_direction_mₑ": {"at 23° from [101]": 0.11, "along b": 0.47, "at 15° from [10−1]": 0.92}, "hole_density_of_states_mass_mₑ": 0.33, "effective_density_of_valence_states_at_300_K_per_cm3": 4.8e+18, "valence_top_at": "zone-boundary point k = (0, 0, 0.5)", "distance_to_the_next_valence_band_eV": 0.58}, "structure": {"cell": {"a": 13.311, "b": 4.23, "c": 6.508, "beta": 87.67}, "sites": [["Na", "4i", 0.1551, 0, 0.1523], ["Sb", "4i", 0.1749, 0, 0.654], ["Sb", "4i", 0.4701, 0, 0.2915]], "relaxed_in": "r²SCAN+rVV10", "starting_structure": "a guess, made by putting other elements into another crystal's structure, and relaxing or resizing it with learned potentials"}, "ground_state": {"method": "r²SCAN+rVV10", "program": "dft", "energy_above_hull_meV_per_atom": 14, "magnetic_order": "none"}, "notes_on_the_results": {"notes": ["The gap of these bands, 0.15 eV, is well under HSE06's with spin–orbit coupling, 0.27, so a light band's mass is probably too light.", "The remaining notes are on the crystal's structure and ground state.", "In r²SCAN+rVV10, a gap as narrow as this crystal's is often half the real one, or less."], "on_the_method": {"known_error": "These bands' gap is far from HSE06's, which our tests don't cover, and a light band's mass can then be off by a factor of two or more."}}, "run_times": {"this_property": ["r²SCAN+rVV10 single point with band energies (6 atoms, 128 k-points, bands at 94 k-points): 25 s on 4 vCPUs (Intel Xeon).", "r²SCAN+rVV10 single point with band energies, 4 runs (6 atoms, 128 k-points): from 9 s to 18 s (both of those: bands at 320 k-points) on 16 vCPUs (Intel Xeon), summing to 50 s.", "BoltzTraP2, band interpolation and Boltzmann transport (6 atoms, 3 bands, 616 irreducible k-points): 7 s on 4 vCPUs (AMD EPYC).", "Together these used 15 vCPU-minutes."]}}